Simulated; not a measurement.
{"formula": "Sc2(CO3)3", "space_group": "I2_13", "property": "infrared spectrum", "method": {"name": "r²SCAN, from the harmonic vibrations at Γ and the Born charges", "program": "dft", "known_error": "In our tests of r²SCAN on 200 measured infrared and Raman lines of 41 crystals, half of the frequencies were within 1.6% and nine in ten within 7%, soft ones worst, but no intensity was compared with a measurement."}, "notes": ["By symmetry, the optical modes are 6A + 6E, seen in Raman spectra alone; and 21T, seen in both Raman and infrared spectra.", "Only a few kinds of bond are examined in naming a mode's motion, so it may also stretch others.", "The lines are at their harmonic, transverse frequencies, and a negative one is imaginary. Stability away from Γ wasn't calculated. Intensities are areas, averaged over directions and for a mole of the formula as it's written. A relative one has the largest as 100, and is null where symmetry forbids the line. Only the main shares of the kinetic energy are given.", "The remaining notes are on the crystal's structure and ground state.", "The gap in r²SCAN is typically 20 to 30% too narrow, by our tests."], "values": {"infrared_active_lines": 21, "strongest_line_cm-1": null, "as_calculated_for_the_unstable_structure": {"strongest_line_cm-1": 1448, "its_intensity_km_per_mol": 5614, "total_intensity_km_per_mol": 12493, "highest_polar_longitudinal_frequency_cm-1": 1616, "lines": [{"frequency_cm-1": -136, "symmetry": "T", "relative_intensity": 17, "raman_active": true, "kinetic_energy": "O 82%"}, {"frequency_cm-1": -108, "symmetry": "T", "relative_intensity": 1, "raman_active": true, "kinetic_energy": "O 69%, Sc 28%"}, {"frequency_cm-1": 72, "symmetry": "T", "relative_intensity": 0, "raman_active": true, "kinetic_energy": "O 83%", "motion": "shifts CO₃ groups"}, {"frequency_cm-1": 100, "symmetry": "A", "relative_intensity": null, "raman_active": true, "kinetic_energy": "Sc 51%, O 43%"}, {"frequency_cm-1": 146, "symmetry": "T", "relative_intensity": 2, "raman_active": true, "kinetic_energy": "O 82%", "motion": "turns CO₃ groups"}, {"frequency_cm-1": 160, "symmetry": "T", "relative_intensity": 0, "raman_active": true, "kinetic_energy": "O 82%"}, {"frequency_cm-1": 178, "symmetry": "E", "relative_intensity": null, "raman_active": true, "kinetic_energy": "O 79%"}, {"frequency_cm-1": 186, "symmetry": "T", "relative_intensity": 0, "raman_active": true, "kinetic_energy": "O 83%", "motion": "turns CO₃ groups"}, {"frequency_cm-1": 218, "symmetry": "A", "relative_intensity": null, "raman_active": true, "kinetic_energy": "O 55%, Sc 45%"}, {"frequency_cm-1": 220, "symmetry": "T", "relative_intensity": 0, "raman_active": true, "kinetic_energy": "O 60%, Sc 35%"}, {"frequency_cm-1": 238, "symmetry": "T", "relative_intensity": 0, "raman_active": true, "kinetic_energy": "O 77%", "motion": "shifts CO₃ groups"}, {"frequency_cm-1": 244, "symmetry": "E", "relative_intensity": null, "raman_active": true, "kinetic_energy": "O 76%, Sc 16%"}, {"frequency_cm-1": 245, "symmetry": "A", "relative_intensity": null, "raman_active": true, "kinetic_energy": "O 77%, C 19%", "motion": "shifts CO₃ groups"}, {"frequency_cm-1": 259, "symmetry": "T", "relative_intensity": 13, "raman_active": true, "kinetic_energy": "O 49%, Sc 40%"}, {"frequency_cm-1": 298, "symmetry": "T", "relative_intensity": 9, "raman_active": true, "kinetic_energy": "Sc 65%, O 26%"}, {"frequency_cm-1": 366, "symmetry": "E", "relative_intensity": null, "raman_active": true, "kinetic_energy": "Sc 73%, O 22%"}, {"frequency_cm-1": 395, "symmetry": "T", "relative_intensity": 19, "raman_active": true, "kinetic_energy": "O 73%, Sc 23%", "motion": "stretches Sc–O"}, {"frequency_cm-1": 449, "symmetry": "T", "relative_intensity": 0, "raman_active": true, "kinetic_energy": "O 81%", "motion": "stretches Sc–O"}, {"frequency_cm-1": 746, "symmetry": "T", "relative_intensity": 6, "raman_active": true, "kinetic_energy": "O 92%", "motion": "bends CO₃ groups"}, {"frequency_cm-1": 760, "symmetry": "T", "relative_intensity": 0, "raman_active": true, "kinetic_energy": "O 92%", "motion": "bends CO₃ groups"}, {"frequency_cm-1": 762, "symmetry": "A", "relative_intensity": null, "raman_active": true, "kinetic_energy": "O 94%", "motion": "bends CO₃ groups"}, {"frequency_cm-1": 769, "symmetry": "E", "relative_intensity": null, "raman_active": true, "kinetic_energy": "O 93%", "motion": "bends CO₃ groups"}, {"frequency_cm-1": 783, "symmetry": "T", "relative_intensity": 0, "raman_active": true, "kinetic_energy": "O 87%", "motion": "bends CO₃ groups"}, {"frequency_cm-1": 808, "symmetry": "T", "relative_intensity": 0, "raman_active": true, "kinetic_energy": "C 78%, O 22%", "motion": "bends CO₃ groups"}, {"frequency_cm-1": 816, "symmetry": "T", "relative_intensity": 3, "raman_active": true, "kinetic_energy": "C 77%, O 23%", "motion": "bends CO₃ groups"}, {"frequency_cm-1": 1116, "symmetry": "T", "relative_intensity": 4, "raman_active": true, "kinetic_energy": "O 99%", "motion": "stretches C–O symmetrically"}, {"frequency_cm-1": 1158, "symmetry": "A", "relative_intensity": null, "raman_active": true, "kinetic_energy": "O 100%", "motion": "stretches C–O symmetrically"}, {"frequency_cm-1": 1159, "symmetry": "E", "relative_intensity": null, "raman_active": true, "kinetic_energy": "O 100%", "motion": "stretches C–O symmetrically"}, {"frequency_cm-1": 1448, "symmetry": "T", "relative_intensity": 100, "raman_active": true, "kinetic_energy": "C 75%, O 24%", "motion": "stretches C–O antisymmetrically"}, {"frequency_cm-1": 1514, "symmetry": "T", "relative_intensity": 16, "raman_active": true, "kinetic_energy": "C 70%, O 29%", "motion": "stretches C–O antisymmetrically"}, {"frequency_cm-1": 1578, "symmetry": "E", "relative_intensity": null, "raman_active": true, "kinetic_energy": "C 70%, O 30%", "motion": "stretches C–O antisymmetrically"}, {"frequency_cm-1": 1580, "symmetry": "T", "relative_intensity": 31, "raman_active": true, "kinetic_energy": "C 70%, O 30%", "motion": "stretches C–O antisymmetrically"}, {"frequency_cm-1": 1631, "symmetry": "A", "relative_intensity": null, "raman_active": true, "kinetic_energy": "C 69%, O 30%", "motion": "stretches C–O antisymmetrically"}]}}, "structure": {"cell": {"a": 8.806}, "sites": [["Sc", "8a", 0.0421, 0.0421, 0.0421], ["C", "12b", 0.3556, 0, 0.25], ["O", "12b", 0.498, 0, 0.25], ["O", "24c", 0.0173, 0.1249, 0.2824]], "relaxed_in": "r²SCAN", "starting_structure": "a guess, made by putting other elements into another crystal's structure, and relaxing or resizing it with learned potentials"}, "ground_state": {"method": "r²SCAN", "program": "dft", "energy_above_hull_meV_per_atom": 0, "magnetic_order": "none"}, "notes_on_the_results": {"notes": ["No line or strength counts as a value, since the structure is unstable.", "The Born charges, as means over directions and each element's atoms, are 3.89 for Sc, 2.22 for C and −1.61 for O. A line's dipole needn't follow from the mean Born charges, since their principal values run from 0.42 to 3.77 for C and from −2.89 to −0.49 for O.", "An imaginary frequency means that in r²SCAN the crystal would distort along that vibration. Moving the atoms along the vibration at 136i cm⁻¹ would lower the space group to R3 or C2, or further, depending on how its components are combined."]}, "run_times": {"this_property": ["r²SCAN DFPT Γ-point phonons, permittivity and Born charges with their ground state (28 atoms, 3×3×3 k-mesh, further k-points of its own for the field's response): 47 s on 16 vCPUs (AMD EPYC)."]}}